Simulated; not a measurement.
{"property": "nucleation of a metal on a surface: a small cluster, flat against heaped", "metal": "Sb", "atoms": 4, "substrate": "bare tetragonal W₂N(001), of the β-Mo₂N type", "series": ["Sb clusters on bare tetragonal W₂N(001), of the β-Mo₂N type, by the number of atoms", "Clusters of 4 atoms on bare tetragonal W₂N(001), of the β-Mo₂N type, by the metal", "Clusters of 4 Sb atoms, by the substrate"], "slab": "The slab was cut from the bulk crystal, with 4 atomic layers. The lowest 2 are held at the bulk's places. Its cell has 96 atoms. This ordered crystal is a model of the cubic phase, whose N atoms are disordered. So a structure in which the slab's atoms have moved far can count some of that gain as binding.", "method": "Plane-wave PAW DFT, with a dipole correction, a 3×3 k-mesh and 0.15 eV of Gaussian smearing, from which the energies are extrapolated to none. PBEsol (cutoff 510 eV) chose the structures. r²SCAN+rVV10 (510 eV) and RPBE (510 eV) relaxed those again wherever they give a value, with no wider search. All are on r²SCAN+rVV10's lattice. In the DFT code each final energy had a search for lower electronic states with collinear spins, which doesn't try every magnetic order. There is no spin–orbit, zero-point or thermal term, and no vibrations were calculated. The free atom is in each method's lowest state, which needn't be the real atom's.", "search": "The learned potentials PET-MAD-S v1.6.0 and PET-OMat-S v1.0.0 (with D3) and a third one relaxed 450 random, grown and altered starts, and any that split or came within 4.3 Å of its periodic image was dropped. PBEsol at 450 eV on a 2×2 k-mesh shifted off Γ began to relax 9 of their low structures, and went on with 5, of which 3 had the full settings. A potential also chose some of the relaxations' steps, but every structure here ends on DFT's own forces (at most 0.06 eV/Å, or 0.08 in the other relaxed methods).", "definitions": "A cluster is heaped if an atom sits on top of others, or stands over 1.2 Å above one and clearly further from the slab, so an upright one counts. Any other is called flat, and can be tilted, puckered or even three-dimensional. Either may be a saddle. One under which a bond of the slab has parted counts apart, as reacted. Reactions, alloying and defects weren't searched for. But for their difference, the energies are of the lower of flat and heaped, and a positive binding is a gain.", "known_errors": "This method missed our own marks against measurements. In r²SCAN+rVV10, dimers' binding on metals had a median error of 47% (0.09 eV; always guessing the measured median gives 34%), too strong in 6 of 14, with the right sign in 10 of 11 changes over 0.1 eV. Lone atoms' binding, nearly all on metals, had a median error of 26% (0.53 eV; always guessing the measured median gives 15%), too strong in 21 of 26, with the right sign in 48 of 62 changes over 0.1 eV. Whether the flat cluster of six is the lower gave the observed wetting in 50 of 59 pairs, and wrongly said 'wets' in 9 and 'does not wet' in 0, while guessing that metals alone are wetted gets 50. No nitride, silica or passivated face was among these. A search of twice the effort from another seed, on 25 random pairs of this sort, ended over 0.1 eV lower for 8 of 129 structures and as much higher for 1 (by at most 1.2 eV, or 11% of that one's binding against free atoms). It found 6 forms that the first hadn't, and missed 3. With a denser mesh (and a metal one layer thicker) or a wider sheet, the binding per atom of 12 clusters of four against free atoms moved by at most 0.09 eV (2%). Heaped less flat moved by at most 0.11 eV (10% of its mean size), but for one case whose new search missed the lowest heap, by 2.0 eV.", "doubts": ["Some of these results are doubtful; see the notes after them."], "energies_eV": {"heaped less flat, for the whole cluster (positive if flat is lower)": {"PBEsol": 3.17, "r²SCAN+rVV10": 3.44, "RPBE": 2.51}, "binding per atom, against lone adatoms": {"PBEsol": -0.65, "r²SCAN+rVV10": -0.67, "RPBE": -0.63}, "binding of the last atom, against a lone adatom": {"PBEsol": -0.17, "r²SCAN+rVV10": -0.22, "RPBE": -0.25}, "binding per atom, against free atoms": {"PBEsol": 4.6, "r²SCAN+rVV10": 4.45, "RPBE": 3.56}, "binding against two clusters, of 2 and 2 atoms": {"PBEsol": 2.05, "r²SCAN+rVV10": 1.93, "RPBE": 1.67}}, "agreement_on_the_sign": {"heaped less flat, for the whole cluster (positive if flat is lower)": "all 3 methods agree", "binding per atom, against lone adatoms": "all 3 methods agree"}, "structures_in_PBEsol": {"surface_cell_ang": [[12.1, 0.0], [0.0, 12.1]], "flat": {"shape": "planar", "raised_atoms": 0, "distances_between_neighbours_ang": [2.79, 3.38, 3.44], "each_atom's_nearest_in_the_slab_ang": ["W 2.78, W 2.82, N 2.89", "W 2.83, W 2.86, W 2.88, W 2.95", "W 2.87, W 2.90, N 3.01", "W 2.81, W 2.83, W 2.89, W 2.96"], "heights_over_the_clean_slab's_highest_atom_but_H_ang": [2.11, 1.71, 2.18, 1.69], "largest_move_of_a_slab_atom_but_H_ang": 0.31, "bader_charge_e": -0.73, "atoms'_Hirshfeld_moments_muB": [0.0, 0.0, 0.0, 0.0], "moment_of_the_cell_muB": 0.0, "work_function_eV": 4.54, "binding_within_the_cluster_lifted_off_and_frozen_eV": 4.3, "binding_of_that_frozen_cluster_to_the_slab_eV": 14.08, "distance_to_its_periodic_image_ang": 6.2, "atoms_from_its_middle_ang": ["Sb -0.04 -2.91 0.19", "Sb -2.95 1.53 -0.22", "Sb 0.03 -0.12 0.26", "Sb 2.96 1.50 -0.23"], "nearest_slab_atoms_ang": ["W 1.52 -2.95 -2.12", "W 1.68 3.09 -2.16", "W -1.45 -3.06 -2.25", "W 4.39 -0.01 -2.15", "W -1.64 -0.11 -2.12", "W -4.43 3.01 -2.16", "W 1.44 0.06 -2.23", "W -1.54 2.95 -2.29", "N 0.01 -4.62 -2.13", "W -4.51 0.06 -2.25", "W 4.55 2.96 -2.25", "N -0.01 1.59 -2.22"]}, "heaped": {"shape": "planar", "raised_atoms": 2, "distances_between_neighbours_ang": [2.62, 2.86, 2.86], "each_atom's_nearest_in_the_slab_ang": ["W 2.82, W 2.82, W 2.83, W 2.94", "W 4.91", "W 4.91", "W 2.82, W 2.82, W 2.83, W 2.94"], "heights_over_the_clean_slab's_highest_atom_but_H_ang": [1.64, 4.41, 4.41, 1.64], "largest_move_of_a_slab_atom_but_H_ang": 0.19, "bader_charge_e": -0.62, "atoms'_Hirshfeld_moments_muB": [0.0, 0.0, 0.0, 0.0], "moment_of_the_cell_muB": 0.0, "work_function_eV": 4.26, "binding_within_the_cluster_lifted_off_and_frozen_eV": 6.83, "binding_of_that_frozen_cluster_to_the_slab_eV": 8.39, "distance_to_its_periodic_image_ang": 9.7, "atoms_from_its_middle_ang": ["Sb 1.42 1.46 -1.38", "Sb -0.91 -0.94 1.38", "Sb 0.94 0.91 1.38", "Sb -1.46 -1.42 -1.38"], "nearest_slab_atoms_ang": ["W 3.04 0.11 -3.26", "W -0.11 -3.04 -3.26", "W 0.08 3.08 -3.26", "W -3.08 -0.08 -3.26", "W -0.02 0.02 -3.35", "W -3.02 -2.99 -3.33", "W 2.99 3.02 -3.33"]}}, "lone_adatom": {"binding_against_the_free_atom_eV": {"PBEsol": 5.25, "r²SCAN+rVV10": 5.12, "RPBE": 4.19}, "in_PBEsol": {"each_atom's_nearest_in_the_slab_ang": ["W 2.81, W 2.81, W 2.90, W 2.90"], "heights_over_the_clean_slab's_highest_atom_but_H_ang": [1.68], "largest_move_of_a_slab_atom_but_H_ang": 0.08, "bader_charge_e": -0.34, "atoms'_Hirshfeld_moments_muB": [0.0], "moment_of_the_cell_muB": 0.0, "work_function_eV": 4.21}}, "free_atom's_unpaired_electrons": {"PBEsol": 3.0, "r²SCAN+rVV10": 3.0, "RPBE": 3.0}, "clean_slab_in_PBEsol": {"work_function_eV": 4.0}, "other_runs": "Those of the lone adatom, the clean slab and the other references are in this pair's record of two atoms, and each smaller cluster's in its own.", "notes_on_the_results": {"doubts": ["The clean slab is magnetic in r²SCAN+rVV10, which may be an artefact, and the energies there include whatever of that magnetism the metal quenches."]}, "run_times": ["relaxations with a learned potential, and not DFT, 5 runs (100 atoms): 1 to 15 s each on one shared H100.", "search for a cluster's structures on the learned potential PET-MAD-S v1.6.0 (100 atoms): 515 s on 8 vCPUs (Intel Xeon).", "search for a cluster's structures on the learned potential PET-OMat-S v1.0.0 (100 atoms): 688 s on 8 vCPUs (AMD EPYC).", "PBEsol points of a first look at a cluster, in the DFT code (100 atoms): 197 s on 8 vCPUs (AMD EPYC 9755).", "PBEsol points of a first look at a cluster (first steps chosen on PET-OMat-S v1.0.0, corrected to them), in the DFT code, 6 runs (100 atoms): 147 to 220 s each on 8 vCPUs (AMD EPYC 9755).", "PBEsol points of a first look at a cluster (first steps chosen on PET-MAD-S v1.6.0, corrected to them), in the DFT code, 2 runs (100 atoms): 151 to 198 s each on 8 vCPUs (AMD EPYC 9755).", "PBEsol points that relax a cluster (first steps chosen on PET-OMat-S v1.0.0, corrected to them), in the DFT code, 3 runs (100 atoms): 218 to 953 s each on 8 vCPUs (AMD EPYC, AMD EPYC 9755).", "PBEsol points that relax a cluster (first steps chosen on PET-MAD-S v1.6.0, corrected to them), in the DFT code, 2 runs (100 atoms): 211 to 439 s each on 8 vCPUs (AMD EPYC 9755).", "PBEsol points that relax a cluster, with the search for lower states (first steps chosen on PET-MAD-S v1.6.0, corrected to them), in the DFT code, 2 runs (100 atoms): 411 to 454 s each on 32 vCPUs (AMD EPYC, Intel Xeon).", "PBEsol points that relax a cluster, with the search for lower states (first steps chosen on PET-OMat-S v1.0.0, corrected to them), in the DFT code (100 atoms): 471 s on 32 vCPUs (Intel Xeon).", "r²SCAN+rVV10 points that relax a cluster, with the search for lower states (first steps chosen on PET-MAD-S v1.6.0, corrected to them), in the DFT code, 2 runs (100 atoms): 1,600 to 2,219 s each on 32 vCPUs (Intel Xeon).", "RPBE points that relax a cluster, with the search for lower states (first steps chosen on PET-MAD-S v1.6.0, corrected to them), in the DFT code, 2 runs (100 atoms): 685 to 902 s each on 32 vCPUs (AMD EPYC 9755).", "PBEsol single points of a cluster lifted off its slab, with the search for lower states, in the DFT code, 2 runs (4 atoms): 27 to 65 s each on 8 vCPUs (AMD EPYC)."]}